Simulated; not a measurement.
{"property": "segregation of a dopant, solute or vacancy to a planar fault", "host": "AlN", "host_structure": "wurtzite", "fault": "I2 stacking fault on (0 0 0 1)", "guest": "Bi on a site of N, neutral", "series": ["Guests on sites of N at the I2 stacking fault on (0 0 0 1) in wurtzite AlN"], "definition": "A segregation energy is that of the cell with the guest at a site, less that with it at the reference, 12.2 Å from the fault's middle. A negative one means that the fault binds the guest. The record is for this charge alone, which needn't be the stable one.", "method": "r²SCAN, with plane waves and PAW, in a fixed periodic cell of 240 sites, in which the faults lie 25 Å apart and the guest 10.8 Å from its images. The learned potential PET-MAD, which knows no charge, relaxed 24 starts, with the guest or its neighbours pushed off each site. r²SCAN relaxed every atom, from each ideal site and from a form off it, shaken and without symmetry. The plane waves faded out smoothly about a cutoff of 510 eV, with Gaussian smearing of 0.01 eV, and energies are taken to zero width. The k-mesh was 2×2×1, shifted off Γ. The DFT code's search for lower electronic states ran on each final structure, and included magnetic ones. HSE06 and PBEsol repeated the main sites as single points on r²SCAN's structures, at 480 and 480 eV. The structures were scaled by 1.002 for PBEsol, which brings the pure host to that functional's own volume. There is no spin–orbit coupling, and no vibration or temperature. Neighbours are listed out to 2.30 Å, or to 1.22 times the nearest one's distance if that is more.", "known_errors": "No segregation energy has been checked against a measurement. Wider or longer cells moved ten guests' energies by 0.003 eV (3%) on average, and at most by 0.019. A search with about three times the starts, and harder shakes, changed one of 32 cases drawn at random by over 0.01 eV: an interstitial H, by 0.08. None of those guests had a lone pair.", "segregation_energy_on_the_site_nearest_the_fault's_middle_eV": {"r2SCAN": -0.434, "HSE06": -0.452, "PBEsol": -0.413}, "agreement": "The methods agree on the sign. They span 0.039, or 9% of their mean size.", "sites": [{"height_ang": -0.31, "segregation_energy_eV": {"r2SCAN": -0.434, "HSE06": -0.452, "PBEsol": -0.413}, "r2SCAN": {"without_the_guest": {"stacking": "cubic", "neighbours_ang": "3 Al at 1.894, 1 Al at 1.909", "bader_charge_e": -2.49}, "neighbours_ang": "3 Al at 2.388, 1 Al at 2.440", "move_off_the_site_ang": 0.14, "bader_charge_e": -2.1, "gap_on_a_mesh_that_misses_the_band_edges_eV": 2.5}}, {"height_ang": 2.21, "segregation_energy_eV": {"r2SCAN": -0.093, "HSE06": -0.106, "PBEsol": -0.082}, "r2SCAN": {"without_the_guest": {"stacking": "cubic", "neighbours_ang": "3 Al at 1.894, 1 Al at 1.908", "bader_charge_e": -2.5}, "neighbours_ang": "4 Al at 2.386", "move_off_the_site_ang": 0.05, "bader_charge_e": -2.15, "gap_on_a_mesh_that_misses_the_band_edges_eV": 2.84}}, {"height_ang": -2.81, "segregation_energy_eV": {"r2SCAN": -0.14}, "r2SCAN": {"without_the_guest": {"stacking": "hexagonal", "neighbours_ang": "3 Al at 1.890, 1 Al at 1.896", "bader_charge_e": -2.5}, "neighbours_ang": "3 Al at 2.387, 1 Al at 2.441", "move_off_the_site_ang": 0.11, "bader_charge_e": -2.11, "gap_on_a_mesh_that_misses_the_band_edges_eV": 2.5}}, {"height_ang": 4.71, "segregation_energy_eV": {"r2SCAN": 0.194}, "r2SCAN": {"without_the_guest": {"stacking": "hexagonal", "neighbours_ang": "3 Al at 1.890, 1 Al at 1.896", "bader_charge_e": -2.5}, "neighbours_ang": "3 Al at 2.385, 1 Al at 2.391", "move_off_the_site_ang": 0.04, "bader_charge_e": -2.15, "gap_on_a_mesh_that_misses_the_band_edges_eV": 3.08}}, {"height_ang": -10.29, "segregation_energy_eV": {"r2SCAN": 0.0}, "r2SCAN": {"without_the_guest": {"stacking": "hexagonal", "neighbours_ang": "3 Al at 1.890, 1 Al at 1.896", "bader_charge_e": -2.5}, "neighbours_ang": "3 Al at 2.392, 1 Al at 2.435", "move_off_the_site_ang": 0.15, "bader_charge_e": -2.13, "gap_on_a_mesh_that_misses_the_band_edges_eV": 2.86}}, {"height_ang": 12.18, "role": "the reference", "stands_at_eV": 0.0, "r2SCAN": {"without_the_guest": {"stacking": "hexagonal", "neighbours_ang": "3 Al at 1.890, 1 Al at 1.896", "bader_charge_e": -2.5}, "neighbours_ang": "3 Al at 2.392, 1 Al at 2.435", "move_off_the_site_ang": 0.15, "bader_charge_e": -2.14, "gap_on_a_mesh_that_misses_the_band_edges_eV": 2.92}}], "change_in_the_fault's_energy_for_each_percent_of_those_sites_mJ_per_m2": {"about": "It's an estimate for dilute guests spread at random, with no segregation. One part sums the energies on the 4 atomic planes of N nearest the fault, and is uncertain by about 0.4, from the reference alone. The other is from the fault's own stress, as each per cent changes the lattice by +0.417%, taken as alike along all axes.", "r2SCAN": 3.1, "its_parts": {"from_the_sites": -9.1, "from_the_lattice": 12.1}}, "relaxation_volume_at_the_reference_from_the_cell's_pressure_r2SCAN_ang3": 26.1, "clean_fault_r2SCAN": {"energy_mJ_per_m2": 210, "expansion_along_the_normal_ang": 0.069, "volume_for_each_site_ang3": 10.44}, "perfect_crystal_r2SCAN": {"space_group": "P6_3mc (186)", "unstrained_cell_to_which_the_indices_refer": {"a_ang": 3.107, "b_ang": 3.107, "c_ang": 4.979, "alpha": 90.0, "beta": 90.0, "gamma": 120.0}, "bulk_modulus_at_fixed_shape_and_sites_GPa": 211, "unstrained_gap_eV": 4.91}, "structures_r2SCAN": {"about": "The atoms are those nearest the guest, in Å from it, with z along the fault's normal.", "cell_ang": [[9.321, -5.382, 0.0], [0.0, 10.763, 0.0], [-1.554, -0.897, 24.964]], "at_a_height_of_-0.31_ang": ["Bi 0.000 0.000 0.000", "Al 1.912 1.104 0.910", "Al 0.000 -2.208 0.910", "Al -1.912 1.104 0.910", "Al 0.000 0.000 -2.440", "N -1.643 -0.949 -2.516", "N 1.643 -0.949 -2.516", "N 0.000 1.897 -2.516", "N 1.634 2.803 0.152", "N 3.244 0.014 0.152", "N -1.610 -2.817 0.152", "N 1.610 -2.817 0.152", "N -3.244 0.014 0.152", "N -1.634 2.803 0.152", "N 1.632 0.942 2.784", "N 0.000 -1.884 2.783", "N -1.632 0.942 2.783"], "at_the_reference": ["Bi 0.000 0.000 0.000", "Al -1.913 1.105 0.916", "Al 0.000 -2.209 0.916", "Al 1.913 1.105 0.916", "Al 0.000 0.000 -2.435", "N 1.642 0.948 -2.525", "N 0.000 -1.895 -2.525", "N -1.642 0.948 -2.525", "Al 0.000 0.000 3.168", "N 1.595 -2.820 0.153", "N 1.645 2.791 0.153", "N 3.240 0.029 0.153", "N -1.595 -2.820 0.153", "N -3.240 0.029 0.153", "N -1.645 2.791 0.153", "N -1.635 0.944 2.763", "N 0.000 -1.887 2.763", "N 1.635 0.944 2.763"]}, "run_times": ["r²SCAN relaxation of the perfect crystal, in the DFT code (4 atoms): 10 s on 8 vCPUs (AMD EPYC).", "r²SCAN relaxation of a fault, with single points of it and of the perfect crystal, in the DFT code (20 atoms): 39 s on 16 vCPUs (AMD EPYC).", "a search of a guest's sites and forms on the learned potential PET-MAD (240 atoms): 282 s on 16 vCPUs (AMD EPYC).", "r²SCAN runs of the wide cell without a guest, in the DFT code, 2 runs (240 atoms): 17 to 79 s each on 16 vCPUs (AMD EPYC, Intel Xeon).", "r²SCAN relaxation and single point of a guest at one site, in the DFT code, 12 runs (240 atoms): 181 to 565 s each on 16 vCPUs (AMD EPYC, Intel Xeon).", "HSE06 single points on r²SCAN's structures, in the DFT code (240 atoms): 1,820 s on 32 vCPUs (AMD EPYC 9755).", "PBEsol search for the perfect crystal's volume, in the DFT code (4 atoms): 4 s on 8 vCPUs (AMD EPYC).", "PBEsol single points on r²SCAN's structures, in the DFT code, 3 runs (240 atoms): 65 to 108 s each on 16 vCPUs (AMD EPYC, Intel Xeon 6975P-C)."]}